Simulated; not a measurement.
{"material": "Pmn2₁ Cu₂CdSiS₄(010) on Cmce FeSi₂(110)", "family": "junctions of semiconductors and insulators", "design": {"substrate": "FeSi2", "film": "Cu2CdSiS4", "fit": 1}, "method": "One abrupt interface between two stoichiometric slabs in vacuum, at 0 K, with the film strained to the substrate. Indices are on the axes of each space group's standard setting. Each crystal was relaxed beforehand in r²SCAN+rVV10 in VASP. The learned potential PET-MAD ranked its faces and endings, and with D3 chose the arrangement, and but for magnetic metals and some other magnets set the film's thinning and inner displacements and each slab's far face, which DFT holds as they are. r²SCAN+rVV10 in our DFT code (PAW, 480 eV, dipole correction) relaxed up to 6 Å on each side of the interface, and the same atoms of each slab alone, for up to three pairs of endings. The values are those of the pair with the highest work of separation less the cost of its two cuts, which is the potential's less what the bare slabs gain in DFT. Band edges are those of the unstrained bulk crystals in HSE06, plus any spin–orbit shift from r²SCAN in VASP, lined up by the atoms' potentials in each slab's middle, and followed to the interface along any field there.", "check_against_measurements": {"summary": "The valence offsets were compared with published measurements on 103 pairs, whatever face was measured, and the conduction offsets on 40, many of them derived from measured gaps. They were 0.91 and 0.93 eV off (root mean square). Half of the valence offsets were within 0.38 eV, but 19 missed by over 1 eV, and the worst by 3.9 eV. Sorted afterwards, those with a face that is said to be made neutral by a partly filled plane, or with a warning of a field, did no better than predicting no change, and those with a gap of over 6 eV were about 1.2 eV off. The work and the dipole are unchecked. About a fifth of the library was added after this comparison: most of its magnets, ordered alloys and semimetals, every crystal of over 24 atoms, and those with Pr, Nd or a noble gas.", "properties": {"valence offset": {"bar": "missed, with a mean error in a change of 0.92 eV, against a bar of 0.35 and 1.76 for predicting no change", "least_change_taken_as_resolved": "0.95 eV"}, "conduction offset": {"bar": "missed, with a mean error in a change of 0.70 eV, against a bar of 0.35 and 1.42 for predicting no change", "least_change_taken_as_resolved": "0.95 eV"}}}, "warnings": ["Nothing tests how far the two crystals would react in time, or whether this interface could be grown. Other faces, endings or oxygen contents can give very different values."], "caution": "Some of these results are doubtful; see the notes after them.", "substrate": {"formula": "FeSi2", "space_group": "Cmce", "lattice_lengths_A": [9.8, 7.695, 7.743], "face": "(110)", "cells_in_the_ending": 1, "outer_planes_before_relaxing": "Si₂, FeSi₂ at 0.5 Å, Fe at 0.8 Å, Fe₂Si at 1.4 Å", "on_the_relaxed_bare_face": "each element's outermost atom lies at a depth of 0.0 Å for Si and 0.5 Å for Fe", "hse06_gap_eV": 1.62, "r2scan_rvv10_gap_without_spin_orbit_coupling_eV": 0.97, "spin_orbit_coupling_included": false, "bare_ionisation_energy_eV": 5.36, "bare_electron_affinity_eV": 3.73}, "film": {"formula": "Cu2CdSiS4", "space_group": "Pmn2_1", "lattice_lengths_A": [7.579, 6.415, 6.223], "face": "(010)", "cells_in_the_ending": 1, "outer_planes_before_relaxing": "Cu₂S₂, SiS at 0.9 Å, CdS at 1.2 Å", "on_the_relaxed_bare_face": "each element's outermost atom lies at a depth of 0.0 Å for S, 0.7 Å for Cu, 1.0 Å for Si and 1.2 Å for Cd", "note": "The lattice lengths are the unstrained crystal's, and the bare levels the strained film's.", "hse06_gap_eV": 2.36, "r2scan_rvv10_gap_without_spin_orbit_coupling_eV": 1.44, "spin_orbit_coupling_included": true, "bare_ionisation_energy_eV": 5.95, "bare_electron_affinity_eV": 3.59}, "fit": "1 cell of Cu₂CdSiS₄(010) on 1 of FeSi₂(110), with [001] along [1-10], in 48.2 Å² and 160 atoms; the film is strained by +2.2% and +0.1% in the plane and −1.2% along its normal", "values": {"valence_offset_eV": -1.14, "conduction_offset_eV": -0.41, "work_of_separation_J_per_m2": 1.14, "shortest_distance_across_A": 2.32, "interface_dipole_eV": -0.55, "alignment": "staggered (type II), with the lower conduction edge in Cu₂CdSiS₄ and the higher valence edge in FeSi₂"}, "standard_errors": {}, "definitions": {"valence_offset_eV": "The film's valence edge less the substrate's.", "conduction_offset_eV": "The film's conduction edge less the substrate's.", "work_of_separation_J_per_m2": "The energy to part the interface into two relaxed slabs, with the film still strained.", "shortest_distance_across_A": "The shortest distance between an atom of the substrate and one of the film.", "interface_dipole_eV": "How far joining raises the film's levels against the substrate's, from where a common vacuum level puts them."}, "search": ["the learned potential PET-MAD, with D3's dispersion, relaxed 32 placings, and has a work of separation of 1.24 J/m² for this one", "FeSi₂ ends, before relaxing and in one cell of its face, in Si₂, FeSi₂ at 0.5 Å, Fe at 0.8 Å, Fe₂Si at 1.4 Å", "Cu₂CdSiS₄ ends, before relaxing and in one cell of its face, in Cu₂S₂, SiS at 0.9 Å, CdS at 1.2 Å"], "other_endings": [], "bonding": "shortest distance across 2.32 Å (S–Si, the film's atom first); contacts within 1.17 times their covalent radii and 0.7 Å of both atoms' shortest: S–Si 2.1 per nm² at 2.32 Å, S–Fe 2.1 per nm² at 2.39 Å, Cu–Fe 4.1 per nm² at 2.45–2.59 Å, Cu–Si 6.2 per nm² at 2.48–2.54 Å", "structure": {"cell_A": [[6.23, 0.0, 0.0], [0.0, 7.743, 0.0], [0.0, 0.0, 61.44]], "symbols": "Si Si Si Si Fe Fe Fe Fe Si Si Si Si Si Si Si Si Fe Fe Fe Fe Si Si Si Si Si Si Si Si Fe Fe Fe Fe Si Si Si Si Si Si Si Si Fe Fe Fe Fe Si Si Si Si Si Si Si Si Fe Fe Fe Fe Si Si Si Si Si Si Si Si Fe Fe Fe Fe Si Si Si Si Si Si Si Si Fe Fe Fe Fe Si Si Si Si Si Si Si Si Fe Fe Fe Fe Si Si Si Si S S Cu Cu S Si Cd S S Cd Si S Cu Cu S S S S Cu Cu S Si Cd S S Cd Si S Cu Cu S S S S Cu Cu S Si Cd S S Cd Si S Cu Cu S S S S Cu Cu S Si Cd S S Cd Si S Cu Cu S S", "substrate_atoms": 96, "positions_from_the_learned_potential_A": [[4.79, 2.15, 6.75], [1.73, 3.49, 6.78], [2.01, 7.4, 6.95], [5.18, 5.65, 7.07], [0.63, 1.52, 7.34], [4.27, 0.04, 7.47], [3.74, 3.92, 7.81], [1.19, 5.39, 7.93], [2.83, 1.77, 8.07], [6.02, 3.58, 8.25], [0.03, 7.35, 8.48], [3.28, 6.03, 8.6], [0.87, 1.77, 9.61], [4.13, 0.38, 9.71], [4.34, 4.26, 9.99], [1.3, 5.98, 10.13], [2.97, 2.41, 10.31], [0.38, 3.87, 10.46], [6.11, 7.74, 10.83], [3.51, 6.28, 10.98], [5.2, 2.11, 11.1], [2.15, 0.37, 11.25], [2.37, 4.25, 11.55], [5.62, 5.63, 11.63], [3.25, 2.11, 12.62], [0.27, 3.49, 12.72], [0.49, 7.36, 13.01], [3.67, 5.63, 13.16], [5.35, 1.45, 13.3], [2.76, 0.0, 13.44], [2.25, 3.87, 13.84], [5.89, 5.32, 13.99], [1.34, 1.76, 14.12], [4.52, 3.49, 14.27], [4.74, 7.36, 14.56], [1.77, 5.99, 14.66], [5.62, 1.76, 15.65], [2.64, 0.38, 15.75], [2.87, 4.26, 16.03], [6.04, 5.99, 16.19], [1.5, 2.42, 16.32], [5.14, 3.87, 16.46], [4.63, 0.0, 16.87], [2.04, 6.29, 17.01], [3.72, 2.11, 17.14], [0.67, 0.38, 17.3], [0.89, 4.26, 17.58], [4.14, 5.63, 17.68], [1.77, 2.11, 18.68], [5.02, 3.49, 18.77], [5.24, 7.36, 19.06], [2.19, 5.63, 19.22], [3.87, 1.45, 19.35], [1.29, 0.0, 19.49], [0.77, 3.87, 19.89], [4.41, 5.32, 20.04], [6.1, 1.76, 20.17], [3.04, 3.49, 20.33], [3.27, 7.36, 20.61], [0.29, 5.99, 20.71], [4.14, 1.76, 21.7], [1.17, 0.38, 21.8], [1.39, 4.26, 22.08], [4.57, 5.99, 22.24], [0.02, 2.42, 22.37], [3.66, 3.87, 22.52], [3.15, 0.0, 22.92], [0.56, 6.29, 23.06], [2.24, 2.11, 23.2], [5.42, 0.38, 23.35], [5.64, 4.26, 23.64], [2.67, 5.63, 23.73], [0.29, 2.11, 24.72], [3.55, 3.5, 24.81], [3.76, 7.37, 25.1], [0.71, 5.64, 25.26], [2.4, 1.47, 25.36], [6.01, 7.74, 25.52], [5.53, 3.87, 25.92], [2.94, 5.33, 26.07], [4.61, 1.76, 26.2], [1.57, 3.51, 26.36], [1.78, 7.37, 26.62], [5.05, 5.97, 26.75], [2.61, 1.75, 27.69], [5.88, 0.37, 27.84], [6.12, 4.17, 28.1], [3.11, 5.99, 28.27], [4.73, 2.32, 28.39], [2.17, 3.85, 28.58], [1.65, 7.73, 28.83], [5.27, 6.28, 29.09], [0.74, 2.06, 29.27], [3.81, 0.43, 29.36], [4.22, 4.19, 29.57], [1.16, 5.64, 29.55], [2.09, 7.74, 54.69], [2.09, 3.44, 54.69], [4.19, 7.59, 53.98], [4.19, 3.58, 53.99], [5.42, 1.71, 53.97], [1.34, 1.72, 53.69], [1.37, 5.59, 53.52], [5.02, 5.58, 53.4], [1.85, 1.72, 51.59], [4.4, 1.72, 51.56], [4.43, 5.59, 51.33], [2.3, 5.59, 51.13], [1.29, 7.55, 50.47], [1.3, 3.63, 50.47], [5.24, 7.32, 50.36], [5.24, 3.85, 50.36], [2.12, 7.73, 48.32], [2.12, 3.44, 48.32], [4.4, 7.51, 48.23], [4.4, 3.66, 48.23], [5.41, 1.71, 47.53], [1.32, 1.71, 47.33], [1.3, 5.58, 47.16], [4.98, 5.59, 47.1], [1.87, 1.71, 45.25], [4.41, 1.71, 45.2], [4.43, 5.58, 45.03], [2.3, 5.59, 44.82], [1.28, 7.54, 44.13], [1.29, 3.63, 44.13], [5.24, 7.31, 44.04], [5.24, 3.86, 44.04], [2.12, 7.73, 41.98], [2.12, 3.44, 41.98], [4.4, 7.51, 41.89], [4.4, 3.66, 41.89], [5.41, 1.71, 41.19], [1.32, 1.71, 40.99], [1.3, 5.58, 40.82], [4.98, 5.59, 40.76], [1.87, 1.71, 38.91], [4.41, 1.71, 38.86], [4.43, 5.58, 38.69], [2.3, 5.59, 38.48], [1.28, 7.54, 37.79], [1.29, 3.63, 37.79], [5.24, 7.31, 37.7], [5.24, 3.86, 37.7], [2.1, 0.03, 35.63], [2.11, 3.39, 35.64], [4.37, 7.6, 35.59], [4.38, 3.6, 35.59], [5.37, 1.72, 34.74], [1.28, 1.72, 34.58], [1.24, 5.58, 34.71], [4.93, 5.61, 34.58], [1.84, 1.72, 32.48], [4.37, 1.43, 32.4], [4.4, 5.51, 32.53], [2.26, 5.51, 32.35], [1.73, 7.47, 31.23], [1.43, 3.66, 31.04], [5.35, 7.02, 31.33], [5.18, 3.75, 31.61]], "relaxed_positions_A": [[4.79, 2.15, 6.75], [1.73, 3.49, 6.78], [2.01, 7.4, 6.95], [5.18, 5.65, 7.07], [0.63, 1.52, 7.34], [4.27, 0.04, 7.47], [3.74, 3.92, 7.81], [1.19, 5.39, 7.93], [2.83, 1.77, 8.07], [6.02, 3.58, 8.25], [0.03, 7.35, 8.48], [3.28, 6.03, 8.6], [0.87, 1.77, 9.61], [4.13, 0.38, 9.71], [4.34, 4.26, 9.99], [1.3, 5.98, 10.13], [2.97, 2.41, 10.31], [0.38, 3.87, 10.46], [6.11, 7.74, 10.83], [3.51, 6.28, 10.98], [5.2, 2.11, 11.1], [2.15, 0.37, 11.25], [2.37, 4.25, 11.55], [5.62, 5.63, 11.63], [3.25, 2.11, 12.62], [0.27, 3.49, 12.72], [0.49, 7.36, 13.01], [3.67, 5.63, 13.16], [5.35, 1.45, 13.3], [2.76, 0.0, 13.44], [2.25, 3.87, 13.84], [5.89, 5.32, 13.99], [1.34, 1.76, 14.12], [4.52, 3.49, 14.27], [4.74, 7.36, 14.56], [1.77, 5.99, 14.66], [5.62, 1.76, 15.65], [2.64, 0.38, 15.75], [2.87, 4.26, 16.03], [6.04, 5.99, 16.19], [1.5, 2.42, 16.32], [5.14, 3.87, 16.46], [4.63, 0.0, 16.87], [2.04, 6.29, 17.01], [3.72, 2.11, 17.14], [0.67, 0.38, 17.3], [0.89, 4.26, 17.58], [4.14, 5.63, 17.68], [1.77, 2.11, 18.68], [5.02, 3.49, 18.77], [5.24, 7.36, 19.06], [2.19, 5.63, 19.22], [3.87, 1.45, 19.35], [1.29, 0.0, 19.49], [0.77, 3.87, 19.89], [4.41, 5.32, 20.04], [6.1, 1.76, 20.17], [3.04, 3.49, 20.33], [3.27, 7.36, 20.61], [0.29, 5.99, 20.71], [4.14, 1.76, 21.7], [1.17, 0.38, 21.8], [1.39, 4.26, 22.08], [4.57, 5.99, 22.24], [0.02, 2.42, 22.37], [3.66, 3.87, 22.52], [3.15, 0.0, 22.92], [0.56, 6.29, 23.06], [2.24, 2.11, 23.2], [5.42, 0.38, 23.35], [5.64, 4.26, 23.64], [2.67, 5.63, 23.73], [0.29, 2.11, 24.73], [3.55, 3.49, 24.82], [3.77, 7.36, 25.11], [0.72, 5.63, 25.27], [2.39, 1.46, 25.39], [6.04, 7.74, 25.54], [5.53, 3.88, 25.95], [2.96, 5.32, 26.1], [4.62, 1.75, 26.23], [1.57, 3.5, 26.39], [1.79, 7.36, 26.65], [5.06, 5.99, 26.77], [2.63, 1.77, 27.73], [5.91, 0.39, 27.88], [6.14, 4.18, 28.14], [3.13, 6.01, 28.31], [4.76, 2.35, 28.42], [2.19, 3.87, 28.62], [1.68, 7.75, 28.89], [5.29, 6.3, 29.16], [0.76, 2.08, 29.31], [3.86, 0.46, 29.38], [4.23, 4.22, 29.6], [1.17, 5.65, 29.56], [2.0, 7.74, 54.8], [1.99, 3.44, 54.8], [4.09, 7.59, 54.09], [4.09, 3.58, 54.1], [5.32, 1.71, 54.08], [1.24, 1.72, 53.8], [1.27, 5.59, 53.62], [4.92, 5.58, 53.5], [1.75, 1.72, 51.69], [4.31, 1.71, 51.66], [4.33, 5.59, 51.44], [2.2, 5.59, 51.24], [1.2, 7.54, 50.58], [1.2, 3.63, 50.58], [5.14, 7.32, 50.47], [5.15, 3.85, 50.47], [2.02, 7.73, 48.43], [2.02, 3.44, 48.43], [4.3, 7.51, 48.33], [4.3, 3.66, 48.33], [5.32, 1.71, 47.64], [1.22, 1.71, 47.43], [1.2, 5.58, 47.26], [4.88, 5.58, 47.21], [1.77, 1.71, 45.36], [4.31, 1.71, 45.31], [4.34, 5.58, 45.14], [2.2, 5.58, 44.93], [1.18, 7.54, 44.24], [1.19, 3.63, 44.24], [5.14, 7.31, 44.14], [5.14, 3.86, 44.14], [2.02, 7.73, 42.09], [2.02, 3.44, 42.09], [4.3, 7.51, 41.99], [4.3, 3.66, 41.99], [5.32, 1.71, 41.3], [1.22, 1.71, 41.09], [1.2, 5.58, 40.92], [4.88, 5.58, 40.87], [1.77, 1.71, 39.02], [4.31, 1.71, 38.97], [4.34, 5.58, 38.8], [2.2, 5.58, 38.59], [1.18, 7.54, 37.9], [1.19, 3.63, 37.9], [5.14, 7.31, 37.81], [5.14, 3.86, 37.8], [2.0, 0.03, 35.74], [2.01, 3.4, 35.75], [4.28, 7.6, 35.67], [4.29, 3.58, 35.67], [5.27, 1.71, 34.8], [1.19, 1.72, 34.67], [1.18, 5.58, 34.74], [4.87, 5.6, 34.68], [1.74, 1.71, 32.59], [4.27, 1.44, 32.38], [4.35, 5.51, 32.63], [2.22, 5.5, 32.44], [1.55, 7.43, 31.32], [1.45, 3.67, 31.09], [5.29, 7.03, 31.44], [5.15, 3.77, 31.68]], "largest_force_eV_per_A": 0.03}, "notes_on_the_results": {"warnings": ["Alone, the slab of FeSi₂ has states deep in its gap, as a face that isn't fully reconstructed does. Its bare levels, the dipole and the work may therefore be far from a real surface's, and so may the line-up where the crystals hardly bond.", "The joined cell has next to no gap in r²SCAN, so the offsets depend on how the states there are filled."]}, "run_times": ["structure search with the learned potential PET-MAD and D3 (160 atoms): 318 s on 16 vCPUs (AMD EPYC).", "r²SCAN+rVV10 potentials and edges of a bulk crystal in our DFT code, 2 runs (16 to 24 atoms): 8 to 9 s each on 16 vCPUs (AMD EPYC).", "HSE06 band edges of a bulk crystal in our DFT code, 2 runs (16 to 24 atoms): 19 to 22 s each on 16 vCPUs (AMD EPYC).", "r²SCAN+rVV10 relaxation of a slab in our DFT code, 3 runs (64 to 160 atoms): 59 to 1,143 s each on 16 vCPUs (Intel Xeon).", "r²SCAN+rVV10 single point of a slab in our DFT code, 3 runs (64 to 160 atoms): 45 to 425 s each on 16 vCPUs (AMD EPYC, Intel Xeon)."]}